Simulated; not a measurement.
{"series": "Local modes of C_O–Ta_Hf(+3) across hosts", "what_changes": "the host", "about": "These values are gathered from the members' own records, and the series may have further members that aren't given here. A pair of members is compared in the methods that have both. The methods disagree on it if two put it in opposite orders, each by more than any stated margin, and it's otherwise too close to tell if one is within that margin. Signs are counted likewise. A percentage is null where the mean size is within the margin. Agreement between methods doesn't show that they're right.", "quantities": [{"quantity": "the harmonic wavenumber of the highest local vibrational mode of the defect's light atoms and their neighbours, in cm⁻¹", "methods_and_checks": ["Plane-wave PAW DFT in VASP, by finite displacements, in cells of 64 to 224 sites. Each method relaxes the defect itself, on one fixed lattice. A mode counts as local only outside the host's phonon bands, so a defect with none may still vibrate faster than one whose mode lies in a gap between them. Another method's value is for the mode that is highest in r²SCAN, though it may not be that method's own highest. It's r²SCAN's value times their ratio, which may be from a smaller cell or fewer k-points. A small v is a vacancy. For modes of heavier atoms, r²SCAN passed a check against 45 measured lines in semiconductors, with none in an oxide. It found no mode for one. Its harmonic values of the rest were 2.0% off on average and 9% at worst, and its changes between defects in one host were 8% off, with the right sign in 269 of the 270 that were over 3%. HSE06 was about 2% off, and PBEsol and RPBE 3 to 4% too low."], "members": [{"member": "Hf₀.₅Zr₀.₅O₂ in hafnia's polar orthorhombic form, with Hf and Zr in alternate (001) planes", "note": "In r²SCAN it lies 23% above the host's phonon bands. The light atom with the largest share is C (81%), which is nearest to O at 1.49 Å and O at 1.51 Å.", "r²SCAN": 961.0, "HSE06": 999.0, "PBEsol": 956.0, "RPBE": 948.0}, {"member": "monoclinic HfO₂", "note": "In r²SCAN it lies 12% above the host's phonon bands. The light atom with the largest share is C (87%), which is nearest to O at 1.51 Å and O at 1.52 Å. Its form may be metastable in r²SCAN.", "r²SCAN": 918.0, "HSE06": 951.0, "PBEsol": 904.0, "RPBE": 909.0}, {"member": "polar orthorhombic HfO₂", "note": "In r²SCAN it lies 22% above the host's phonon bands. The light atom with the largest share is C (82%), which is nearest to O at 1.49 Å and O at 1.51 Å.", "r²SCAN": 963.0, "HSE06": 1001.0, "PBEsol": 958.0, "RPBE": 950.0}], "agreement": {"margin": 10.0, "all methods": {"on_each_member's_sign": {"agree": 3, "disagree": 0}, "on_each_pair's_order": {"agree": 2, "disagree": 0, "too_close_to_tell": 1}}, "HSE06 against r²SCAN": {"on_each_member's_sign": {"agree": 3, "disagree": 0}, "on_each_pair's_order": {"agree": 2, "disagree": 0, "too_close_to_tell": 1}, "mean_difference": 36.3, "mean_absolute_difference_as_percent_of_the_mean_size": 3.8, "mean_absolute_difference_in_changes_between_members_as_percent_of_their_mean_size": 11.1}, "PBEsol against r²SCAN": {"on_each_member's_sign": {"agree": 3, "disagree": 0}, "on_each_pair's_order": {"agree": 2, "disagree": 0, "too_close_to_tell": 1}, "mean_difference": -8.0, "mean_absolute_difference_as_percent_of_the_mean_size": 0.8, "mean_absolute_difference_in_changes_between_members_as_percent_of_their_mean_size": 20.0}, "RPBE against r²SCAN": {"on_each_member's_sign": {"agree": 3, "disagree": 0}, "on_each_pair's_order": {"agree": 2, "disagree": 0, "too_close_to_tell": 1}, "mean_difference": -11.7, "mean_absolute_difference_as_percent_of_the_mean_size": 1.2, "mean_absolute_difference_in_changes_between_members_as_percent_of_their_mean_size": 8.9}}}]}